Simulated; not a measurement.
{"formula": "RaSr2As2", "space_group": "P-3m1", "property": "Bader charges", "method": {"name": "r²SCAN+rVV10, with Bader's analysis of the density", "program": "our DFT code", "known_error": "In our tests on over 100 crystals, our DFT code's and VASP's mean charges of an element differed by 0.01 e in the median, and by about 0.3 e at most, in perchlorates, where our DFT code's match a calculation with all the electrons."}, "notes": ["A Bader charge is not an oxidation state: in a salt it's usually smaller, and in an alloy it also counts how the atoms share the space.", "Our own script averages the atoms' charges, and gives any maximum of the density on a bond between two like atoms of a non-metal or metalloid to those atoms.", "The values leave out spin–orbit coupling.", "The remaining notes are on the crystal's structure and ground state.", "Nearly all the compounds of Ra from which the hull is built are copies of like elements' compounds, so a missing competing phase is likelier than usual.", "The gap in r²SCAN+rVV10 is typically 20 to 30% too narrow, by our tests."], "values": {"mean_charges_e": {"Ra": 1.36, "Sr": 1.37, "As": -2.05}, "mean_basin_volumes_Å3": {"Ra": 35.5, "Sr": 23.0, "As": 52.6}}, "structure": {"cell": {"a": 5.133, "c": 8.185}, "sites": [["Ra", "1a", 0, 0, 0], ["Sr", "2d", "1/3", "2/3", 0.3555], ["As", "2d", "1/3", "2/3", 0.7503]], "relaxed_in": "r²SCAN+rVV10", "starting_structure": "a guess, made by putting other elements into another crystal's structure, with its cell estimated from like compounds, by learned potentials and a fit to DFT's volumes"}, "ground_state": {"method": "r²SCAN+rVV10", "program": "our DFT code", "energy_above_hull_meV_per_atom": 0, "magnetic_order": "none"}, "run_times": {"this_property": ["Our DFT code, r²SCAN+rVV10 single point with Bader charges (5 atoms, 243 k-points): 20 s on 4 vCPUs (Intel Xeon)."]}}